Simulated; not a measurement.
{"series": "Thermal ALD from MoBr4 and SiCl4 and then H2", "what_changes": "the film or its face", "about": "These values are gathered from the members' own records, and the series may have further members that aren't given here. A pair of members is compared in the methods that have both. The methods disagree on it if two put it in opposite orders, each by more than any stated margin, and it's otherwise too close to tell if one is within that margin. Signs are counted likewise. A percentage is null where the mean size is within the margin. Agreement between methods doesn't show that they're right.", "quantities": [{"quantity": "the lowest temperature at which the precursor by itself goes on depositing its metal, or a carbide, nitride, oxide or phosphide of it, in K", "methods_and_checks": ["Our own mean-field simulations of thermal ALD on one face of the film, every 25 °C from 50 to 650 °C, with rate constants from plane-wave DFT: rev-vdW-DF2's structures and vibrations, and each functional's single points. Doses are 10 Pa of the precursor for 2 s and 100 Pa of each co-reactant for 10 s. optB88-vdW is close kin to rev-vdW-DF2, and RPBE has no dispersion, which can give a molecule a false barrier to landing. The model has only the film's own surface and buries free carbon only where a quantity says so, so it can miss the decomposition that ends a real window. It assumes that by-products never return, so that an uphill cycle can run, that a dose of Si or B limits itself, and that just one layer of a compound film can react in a cycle, and mixes freely. It also assumes that H and a co-reactant's own species don't crowd the precursor's, though in DFT's layers they do. Many windows rest on that, so a note gives rev-vdW-DF2's value with shared crowding where it differs. Each cycle has its own list of steps, whose choice can change a carbon-bearing precursor's growth hundreds of times, and decide whether there is any. A full layer can jam, since a step's products need their whole size in it, which can give a false lack of growth. Growth can be very sensitive to those sizes: making one residue 7% smaller cut one cycle's a hundredfold, and giving fragments that differ only in H their own sizes, in place of one, moved some onsets by over 200 K, in several functionals alike. Growth counts as the film's where it's near its composition, the precursor doesn't go on depositing with its residues, and no one foreign solid stays favoured, with over one atom a nm² of its foreign elements on the face, through all the doses (in unlimited growth, the precursor's) of the last cycle, or of most of the last ones where they swing. One usually is after some dose, so a real film may be impure. Growth doesn't count as self-limited where a longer dose of the precursor, or of a co-reactant with Al or Zn, was found to raise the deposit steeply, to several layers. All four functionals put every checked deposition from a halide, a carbonyl or RuO4 too far uphill, by about half of its enthalpy's mean size, so a lack of growth, or etching, may be false even where they agree. This model missed our pass mark against published processes (70% of each outcome right, and temperatures within 50 K, better than guessing their median and 75% in order). So did an earlier version, whose cases guided its changes. It ran at its own doses, on flat faces, and is fitted to no case, but wasn't built blind to any. Growth counted, self-limited or not, at any temperature that the paper tried, unless one foreign solid stayed favoured. The figures are rev-vdW-DF2's. Its new cases are too few for a pass. Of 6 processes that grew the metal, it grew it in 3, but all of those are just old cases with one more dose. In 6 that grew an oxide or a nitride, it grew no metal, but nothing else either. For 7 precursors, its temperatures of decomposition were a mean 219 K from the published ones (42% of the absolute temperature; +162 K with its sign), or 120 K (23%; +40 K) if their carbon can become graphite, against 85 K for guessing their median. Many of the published ones are only upper bounds, and one is disputed. On the old cases, which are no test of the changes, it grew the metal in 19 of the 24 that did (RPBE in 4, and rev-vdW-DF2 in 2 if every adsorbate crowds every other), and wrongly in 3 of the 11 that didn't. It was off by 78 K (16%; +58 K) in 18 lowest reported temperatures of growth, against 47 K for guessing, and by 267 K (50%; +255 K) in 8 of decomposition, or 126 K (24%; +37 K) with graphite, against 86 K. Temperatures outside 50 to 650 °C count as those ends, and without graphite 9 of the 15 precursors didn't decompose below 650 °C. Most of the processes that grew the metal burn the ligands of Ru, Rh or Ir, and none confirms the model's growth from a chloride, or of a silicide or an aluminide. The model also missed our pass mark on published processes for Co, Cu, Ni, Pt, W and four nitrides, with no silicide or aluminide among them. They were listed beforehand, but the model was then changed after runs on closely related cycles, and a few weren't calculated. In rev-vdW-DF2 it grew the metal in 13 of 15 that did (7 if every adsorbate crowds every other, and 4 in RPBE), though two of those were only a Cu precursor's own decomposition. The count stayed at 13 until more of nitrogen's steps were added, which made it 14, but that came after these results had been seen, so the gain is no test. It grew the metal in just 2 of 12 more that had been set aside as poorer tests. It grew a conducting nitride in 2 of 10 that did, and only from 450 °C. Of 28 that gave an oxide, another nitride or nothing, it wrongly grew the conductor in 11 (4 with that crowding), and nothing in 14. With O₂ or O₃ as the only co-reactant, all 12 processes of Co, Cu, Ni and W really gave oxides, but it gave the metal in 7. It was off by a mean 122 K (23% of the absolute temperature; +89 K with its sign) in 11 lowest reported temperatures of growth, most of all on the nitrides, against 79 K for guessing their median. In 11 temperatures of decomposition, many only bounds and none on Cu or Ni, it was off by 264 K (51%; +264 K), or 135 K (26%; +84 K) with graphite, against 66 K. Those figures count as 650 °C the 2 that didn't grow below that, and the 7 that didn't decompose (1 with graphite)."], "members": [{"member": "Mo₃Si(110)", "note": "None up to 923 K in r²SCAN+rVV10 and RPBE. Any metal from the precursor by itself grows at this compound face's rates, though it would soon cover the face, so such growth may be false. MoBr3 leaves as fast as its vapour pressure in the model allows at 400 °C in r²SCAN+rVV10. That rate is an upper bound, and the pressure can be several powers of ten off, so any etching, onset or end of growth there is unsure.", "rev-vdW-DF2": 648.0, "optB88-vdW": 698.0}, {"member": "Mo₅Si₃(110)", "note": "None up to 923 K in RPBE. Any metal from the precursor by itself grows at this compound face's rates, though it would soon cover the face, so such growth may be false. MoBr3 leaves as fast as its vapour pressure in the model allows at 400 °C in r²SCAN+rVV10. That rate is an upper bound, and the pressure can be several powers of ten off, so any etching, onset or end of growth there is unsure.", "rev-vdW-DF2": 823.0, "r²SCAN+rVV10": 873.0, "optB88-vdW": 798.0}, {"member": "hexagonal MoSi₂(10-11)", "note": "None up to 923 K in r²SCAN+rVV10 and RPBE. Any metal from the precursor by itself grows at this compound face's rates, though it would soon cover the face, so such growth may be false. MoBr3 leaves as fast as its vapour pressure in the model allows at 400 °C in r²SCAN+rVV10. That rate is an upper bound, and the pressure can be several powers of ten off, so any etching, onset or end of growth there is unsure. Near or below the simulated amounts of Br*, DFT's layers rebuild the face or react, so their saturation is unsure, and a real face may go on reacting.", "rev-vdW-DF2": 648.0, "optB88-vdW": 698.0}, {"member": "tetragonal MoSi₂(110)", "note": "None up to 923 K in r²SCAN+rVV10. Any metal from the precursor by itself grows at this compound face's rates, though it would soon cover the face, so such growth may be false. MoBr3 leaves as fast as its vapour pressure in the model allows at 400 °C in r²SCAN+rVV10. That rate is an upper bound, and the pressure can be several powers of ten off, so any etching, onset or end of growth there is unsure.", "rev-vdW-DF2": 798.0, "optB88-vdW": 798.0, "RPBE": 648.0}, {"member": "tetragonal MoSi₂(112)", "note": "None up to 923 K in r²SCAN+rVV10. Any metal from the precursor by itself grows at this compound face's rates, though it would soon cover the face, so such growth may be false. MoBr3 leaves as fast as its vapour pressure in the model allows at 400 °C in r²SCAN+rVV10. That rate is an upper bound, and the pressure can be several powers of ten off, so any etching, onset or end of growth there is unsure.", "rev-vdW-DF2": 798.0, "optB88-vdW": 848.0, "RPBE": 923.0}], "agreement": {"margin": 25.0, "all methods but RPBE": {"on_each_member's_sign": {"agree": 5, "disagree": 0}, "on_each_pair's_order": {"agree": 6, "disagree": 0, "too_close_to_tell": 4}}, "all methods": {"on_each_member's_sign": {"agree": 5, "disagree": 0}, "on_each_pair's_order": {"agree": 6, "disagree": 0, "too_close_to_tell": 4}}, "optB88-vdW against rev-vdW-DF2": {"on_each_member's_sign": {"agree": 5, "disagree": 0}, "on_each_pair's_order": {"agree": 6, "disagree": 0, "too_close_to_tell": 4}, "mean_difference": 25.0, "mean_absolute_difference_as_percent_of_the_mean_size": 4.7, "mean_absolute_difference_in_changes_between_members_as_percent_of_their_mean_size": 40.0}, "RPBE against rev-vdW-DF2": {"on_each_member's_sign": {"agree": 2, "disagree": 0}, "on_each_pair's_order": {"agree": 0, "disagree": 0, "too_close_to_tell": 1}, "mean_difference": -12.5, "mean_absolute_difference_as_percent_of_the_mean_size": 17.2, "mean_absolute_difference_in_changes_between_members_as_percent_of_their_mean_size": null}}}, {"quantity": "the width of the film's window of self-limited growth up to 400 °C, in K (25 for each temperature in it)", "methods_and_checks": ["Our own mean-field simulations of thermal ALD on one face of the film, every 25 °C from 50 to 650 °C, with rate constants from plane-wave DFT: rev-vdW-DF2's structures and vibrations, and each functional's single points. Doses are 10 Pa of the precursor for 2 s and 100 Pa of each co-reactant for 10 s. optB88-vdW is close kin to rev-vdW-DF2, and RPBE has no dispersion, which can give a molecule a false barrier to landing. The model has only the film's own surface and buries free carbon only where a quantity says so, so it can miss the decomposition that ends a real window. It assumes that by-products never return, so that an uphill cycle can run, that a dose of Si or B limits itself, and that just one layer of a compound film can react in a cycle, and mixes freely. It also assumes that H and a co-reactant's own species don't crowd the precursor's, though in DFT's layers they do. Many windows rest on that, so a note gives rev-vdW-DF2's value with shared crowding where it differs. Each cycle has its own list of steps, whose choice can change a carbon-bearing precursor's growth hundreds of times, and decide whether there is any. A full layer can jam, since a step's products need their whole size in it, which can give a false lack of growth. Growth can be very sensitive to those sizes: making one residue 7% smaller cut one cycle's a hundredfold, and giving fragments that differ only in H their own sizes, in place of one, moved some onsets by over 200 K, in several functionals alike. Growth counts as the film's where it's near its composition, the precursor doesn't go on depositing with its residues, and no one foreign solid stays favoured, with over one atom a nm² of its foreign elements on the face, through all the doses (in unlimited growth, the precursor's) of the last cycle, or of most of the last ones where they swing. One usually is after some dose, so a real film may be impure. Growth doesn't count as self-limited where a longer dose of the precursor, or of a co-reactant with Al or Zn, was found to raise the deposit steeply, to several layers. All four functionals put every checked deposition from a halide, a carbonyl or RuO4 too far uphill, by about half of its enthalpy's mean size, so a lack of growth, or etching, may be false even where they agree. This model missed our pass mark against published processes (70% of each outcome right, and temperatures within 50 K, better than guessing their median and 75% in order). So did an earlier version, whose cases guided its changes. It ran at its own doses, on flat faces, and is fitted to no case, but wasn't built blind to any. Growth counted, self-limited or not, at any temperature that the paper tried, unless one foreign solid stayed favoured. The figures are rev-vdW-DF2's. Its new cases are too few for a pass. Of 6 processes that grew the metal, it grew it in 3, but all of those are just old cases with one more dose. In 6 that grew an oxide or a nitride, it grew no metal, but nothing else either. For 7 precursors, its temperatures of decomposition were a mean 219 K from the published ones (42% of the absolute temperature; +162 K with its sign), or 120 K (23%; +40 K) if their carbon can become graphite, against 85 K for guessing their median. Many of the published ones are only upper bounds, and one is disputed. On the old cases, which are no test of the changes, it grew the metal in 19 of the 24 that did (RPBE in 4, and rev-vdW-DF2 in 2 if every adsorbate crowds every other), and wrongly in 3 of the 11 that didn't. It was off by 78 K (16%; +58 K) in 18 lowest reported temperatures of growth, against 47 K for guessing, and by 267 K (50%; +255 K) in 8 of decomposition, or 126 K (24%; +37 K) with graphite, against 86 K. Temperatures outside 50 to 650 °C count as those ends, and without graphite 9 of the 15 precursors didn't decompose below 650 °C. Most of the processes that grew the metal burn the ligands of Ru, Rh or Ir, and none confirms the model's growth from a chloride, or of a silicide or an aluminide. The model also missed our pass mark on published processes for Co, Cu, Ni, Pt, W and four nitrides, with no silicide or aluminide among them. They were listed beforehand, but the model was then changed after runs on closely related cycles, and a few weren't calculated. In rev-vdW-DF2 it grew the metal in 13 of 15 that did (7 if every adsorbate crowds every other, and 4 in RPBE), though two of those were only a Cu precursor's own decomposition. The count stayed at 13 until more of nitrogen's steps were added, which made it 14, but that came after these results had been seen, so the gain is no test. It grew the metal in just 2 of 12 more that had been set aside as poorer tests. It grew a conducting nitride in 2 of 10 that did, and only from 450 °C. Of 28 that gave an oxide, another nitride or nothing, it wrongly grew the conductor in 11 (4 with that crowding), and nothing in 14. With O₂ or O₃ as the only co-reactant, all 12 processes of Co, Cu, Ni and W really gave oxides, but it gave the metal in 7. It was off by a mean 122 K (23% of the absolute temperature; +89 K with its sign) in 11 lowest reported temperatures of growth, most of all on the nitrides, against 79 K for guessing their median. In 11 temperatures of decomposition, many only bounds and none on Cu or Ni, it was off by 264 K (51%; +264 K), or 135 K (26%; +84 K) with graphite, against 66 K. Those figures count as 650 °C the 2 that didn't grow below that, and the 7 that didn't decompose (1 with graphite)."], "members": [{"member": "Mo₃Si(110)", "note": "With shared crowding, 0 K. At 250 °C rev-vdW-DF2 favours solid MoBr2 after MoBr4, by 0.14 eV an atom; and MoBr2 after SiCl4, by 0.05 eV an atom. The model keeps such atoms on top, for another dose to remove, so a real film may be less pure, or that solid. Any metal from the precursor by itself grows at this compound face's rates, though it would soon cover the face, so such growth may be false. MoBr3 leaves as fast as its vapour pressure in the model allows at 400 °C in r²SCAN+rVV10. That rate is an upper bound, and the pressure can be several powers of ten off, so any etching, onset or end of growth there is unsure. Up to 400 °C the film is etched as MoBr3 in only some functionals (400 °C in RPBE), so that may be their error. At 400 °C that gas's vapour pressure is about 1e-4 Pa in rev-vdW-DF2, 1e-5 Pa in r²SCAN+rVV10, 1e-4 Pa in optB88-vdW and 1e8 Pa in RPBE. In rev-vdW-DF2 at 200 to 300 °C a dose converts or removes nearly all of the main solid in the one layer within reach, so with a deeper reach it might go on.", "rev-vdW-DF2": 100.0, "optB88-vdW": 50.0, "RPBE": 0.0}, {"member": "Mo₅Si₃(110)", "note": "Any metal from the precursor by itself grows at this compound face's rates, though it would soon cover the face, so such growth may be false. MoBr3 leaves as fast as its vapour pressure in the model allows at 350 to 400 °C in rev-vdW-DF2; 400 to 425 °C in r²SCAN+rVV10; 375 to 400 °C in optB88-vdW. That rate is an upper bound, and the pressure can be several powers of ten off, so any etching, onset or end of growth there is unsure.", "rev-vdW-DF2": 0.0, "r²SCAN+rVV10": 0.0, "optB88-vdW": 0.0, "RPBE": 0.0}, {"member": "hexagonal MoSi₂(10-11)", "note": "Any metal from the precursor by itself grows at this compound face's rates, though it would soon cover the face, so such growth may be false. MoBr3 leaves as fast as its vapour pressure in the model allows at 400 °C in r²SCAN+rVV10. That rate is an upper bound, and the pressure can be several powers of ten off, so any etching, onset or end of growth there is unsure. Up to 400 °C the film is etched as MoBr3 in only some functionals (400 °C in RPBE), so that may be their error. At 400 °C that gas's vapour pressure is about 1e-4 Pa in rev-vdW-DF2, 1e-5 Pa in r²SCAN+rVV10, 1e-4 Pa in optB88-vdW and 1e8 Pa in RPBE. Near or below the simulated amounts of Br*, DFT's layers rebuild the face or react, so their saturation is unsure, and a real face may go on reacting.", "rev-vdW-DF2": 0.0, "r²SCAN+rVV10": 0.0, "optB88-vdW": 0.0, "RPBE": 0.0}, {"member": "tetragonal MoSi₂(110)", "note": "Any metal from the precursor by itself grows at this compound face's rates, though it would soon cover the face, so such growth may be false. MoBr3 leaves as fast as its vapour pressure in the model allows at 400 °C in r²SCAN+rVV10. That rate is an upper bound, and the pressure can be several powers of ten off, so any etching, onset or end of growth there is unsure.", "rev-vdW-DF2": 0.0, "r²SCAN+rVV10": 0.0, "optB88-vdW": 0.0, "RPBE": 0.0}, {"member": "tetragonal MoSi₂(112)", "note": "Any metal from the precursor by itself grows at this compound face's rates, though it would soon cover the face, so such growth may be false. MoBr3 leaves as fast as its vapour pressure in the model allows at 400 °C in r²SCAN+rVV10. That rate is an upper bound, and the pressure can be several powers of ten off, so any etching, onset or end of growth there is unsure.", "rev-vdW-DF2": 0.0, "r²SCAN+rVV10": 0.0, "optB88-vdW": 0.0, "RPBE": 0.0}]}]}